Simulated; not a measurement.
{"material": "I4/mmm Bi₂O₂Se(103) on P-4m2 InGaP₂(100) [zincblende (110)]", "family": "junctions of semiconductors and insulators", "design": {"substrate": "InGaP2", "film": "Bi2O2Se", "fit": 1}, "method": "One abrupt interface between two stoichiometric slabs in vacuum, at 0 K, with the film strained to the substrate. Indices are on the axes of each space group's standard setting. Each crystal was relaxed beforehand in r²SCAN+rVV10 in VASP. The learned potential PET-MAD ranked its faces and endings, and with D3 chose the arrangement, and but for magnetic metals and some other magnets set the film's thinning and inner displacements and each slab's far face, which DFT holds as they are. r²SCAN+rVV10 in our DFT code (PAW, 480 eV, dipole correction) relaxed up to 6 Å on each side of the interface, and the same atoms of each slab alone, for up to three pairs of endings. The values are those of the pair with the highest work of separation less the cost of its two cuts, which is the potential's less what the bare slabs gain in DFT. Band edges are those of the unstrained bulk crystals in HSE06, plus any spin–orbit shift, lined up by the atoms' potentials in each slab's middle, and followed to the interface along any field there. The spin–orbit shifts of Bi₂O₂Se are HSE06's own, on that build. They're how far the whole zone's edges move, against the mean potential, when the coupling is turned on. The spin–orbit shifts of InGaP₂ are from r²SCAN in VASP.", "check_against_measurements": {"summary": "The valence offsets were compared with published measurements on 103 pairs, whatever face was measured, and the conduction offsets on 40, many of them derived from measured gaps. They were 0.91 and 0.93 eV off (root mean square). Half of the valence offsets were within 0.38 eV, but 19 missed by over 1 eV, and the worst by 3.9 eV. Sorted afterwards, those with a face that is said to be made neutral by a partly filled plane, or with a warning of a field, did no better than predicting no change, and those with a gap of over 6 eV were about 1.2 eV off. The work and the dipole are unchecked. About a fifth of the library was added after this comparison: most of its magnets, ordered alloys and semimetals, every crystal of over 24 atoms, and those with Pr, Nd or a noble gas.", "properties": {"valence offset": {"bar": "missed, with a mean error in a change of 0.92 eV, against a bar of 0.35 and 1.76 for predicting no change", "least_change_taken_as_resolved": "0.95 eV"}, "conduction offset": {"bar": "missed, with a mean error in a change of 0.70 eV, against a bar of 0.35 and 1.42 for predicting no change", "least_change_taken_as_resolved": "0.95 eV"}}}, "known_limit": "Our DFT code often warns that a k-mesh, which is shifted off Γ, lacks the crystal's symmetry. For 107 bulk crystals with that warning, the HSE06 gaps were within 0.1 eV of VASP's. Its effect on the slabs is untested.", "warnings": ["Under this face, InGaP₂'s ordered cell has planes with unlike shares of In and Ga, where a random alloy's are alike. So its bare levels and the values belong to this ordering and ending, and needn't be the alloy's.", "InGaP₂ is a small ordered cell, which stands for a crystal whose mixed atoms are usually disordered. Its gap and band edges may differ from a random one's by a few tenths of an eV.", "Nothing tests how far the two crystals would react in time, or whether this interface could be grown. Other faces, endings or oxygen contents can give very different values."], "caution": "Some of these results are doubtful; see the notes after them.", "substrate": {"formula": "InGaP2", "space_group": "P-4m2", "lattice_lengths_A": [3.985, 3.985, 5.709], "face": "(100)", "cells_in_the_ending": 1, "outer_planes_before_relaxing": "GaP, InP at 2.0 Å", "on_the_relaxed_bare_face": "each element's outermost atom lies at a depth of 0.0 Å for P, 0.7 Å for Ga and 2.1 Å for In", "hse06_gap_eV": 1.78, "r2scan_rvv10_gap_without_spin_orbit_coupling_eV": 1.39, "spin_orbit_coupling_included": true, "bare_ionisation_energy_eV": 5.76, "bare_electron_affinity_eV": 3.98}, "film": {"formula": "Bi2O2Se", "space_group": "I4/mmm", "lattice_lengths_A": [3.884, 3.884, 12.224], "face": "(103)", "cells_in_the_ending": 1, "outer_planes_before_relaxing": "O, BiSe at 0.6 Å, Bi at 0.9 Å, O at 1.4 Å", "on_the_relaxed_bare_face": "each element's outermost atom lies at a depth of 0.0 Å for O, 0.5 Å for Bi and 0.8 Å for Se", "note": "The lattice lengths are the unstrained crystal's, and the bare levels the strained film's.", "hse06_gap_eV": 0.86, "r2scan_rvv10_gap_without_spin_orbit_coupling_eV": 0.85, "spin_orbit_coupling_included": true, "bare_ionisation_energy_eV": 5.44, "bare_electron_affinity_eV": 4.59}, "fit": "2 cells of Bi₂O₂Se(103) on 3 of InGaP₂(100), with [010] along [010], in 68.2 Å² and 152 atoms; the film is strained by +2.6% and +1.4% in the plane and −1.8% along its normal", "values": {"valence_offset_eV": -0.66, "conduction_offset_eV": -1.58, "work_of_separation_J_per_m2": 0.73, "shortest_distance_across_A": 1.63, "interface_dipole_eV": -0.98, "alignment": "staggered (type II), with the lower conduction edge in Bi₂O₂Se and the higher valence edge in InGaP₂"}, "standard_errors": {}, "definitions": {"valence_offset_eV": "The film's valence edge less the substrate's.", "conduction_offset_eV": "The film's conduction edge less the substrate's.", "work_of_separation_J_per_m2": "The energy to part the interface into two relaxed slabs, with the film still strained.", "shortest_distance_across_A": "The shortest distance between an atom of the substrate and one of the film.", "interface_dipole_eV": "How far joining raises the film's levels against the substrate's, from where a common vacuum level puts them."}, "search": ["the learned potential PET-MAD, with D3's dispersion, relaxed 32 placings of 2 pairs of endings, and has a work of separation of 0.73 J/m² for this one", "InGaP₂ ends, before relaxing and in one cell of its face, in GaP, InP at 2.0 Å", "Bi₂O₂Se ends, before relaxing and in one cell of its face, in O, BiSe at 0.6 Å, Bi at 0.9 Å, O at 1.4 Å", "InGaP₂'s indices are on its ordered cell's axes, and its (100) is the (110) face of its parent zincblende"], "other_endings": ["in the same DFT with InGaP₂ ending in InP, GaP at 2.0 Å, which ranks 0.04 J/m² behind: valence offset −0.83 eV, conduction offset −1.75 eV, dipole −0.81 eV and work of separation 0.68 J/m², with a bare ionisation energy of 5.42 eV for InGaP₂ and O–P nearest across (its joined cell's furthest atom, of Se, moved 1.21 Å; less sure, for charge in r²SCAN's own bands, a rearranged joined cell and the start of a reaction or of mixing)"], "bonding": "shortest distance across 1.63 Å (O–P, the film's atom first); contacts within 1.17 times their covalent radii and 0.7 Å of both atoms' shortest: O–P 1.5 per nm² at 1.63 Å, O–Ga 1.5 per nm² at 1.97 Å, Se–Ga 1.5 per nm² at 2.47 Å, Bi–Ga 1.5 per nm² at 2.79 Å, Bi–P 1.5 per nm² at 2.81 Å", "structure": {"cell_A": [[3.985, 0.0, 0.0], [0.0, 17.128, 0.0], [0.0, 0.0, 60.48]], "symbols": "In P Ga P In P Ga P In P Ga P In P Ga P In P Ga P In P Ga P In P Ga P In P Ga P In P Ga P In P Ga P In P Ga P In P Ga P In P Ga P In P Ga P In P Ga P In P Ga P In P Ga P In P Ga P O Bi Se Bi O O Bi Se Bi O O Bi Se Bi O O Bi Se Bi O O Bi Se Bi O O Bi Se Bi O O Bi Se Bi O O Bi Se Bi O O Bi Se Bi O O Bi Se Bi O O Bi Se Bi O O Bi Se Bi O O Bi Se Bi O O Bi Se Bi O O Bi Se Bi O O Bi Se Bi O", "substrate_atoms": 72, "positions_from_the_learned_potential_A": [[3.98, 16.72, 8.48], [1.99, 3.95, 7.91], [1.99, 2.84, 10.02], [0.0, 1.53, 10.05], [0.0, 17.12, 12.08], [1.99, 4.13, 12.05], [1.99, 2.85, 14.05], [0.0, 1.55, 14.05], [0.0, 0.0, 16.04], [1.99, 4.16, 16.04], [1.99, 2.85, 18.04], [0.0, 1.55, 18.04], [0.0, 0.0, 20.03], [1.99, 4.16, 20.03], [1.99, 2.85, 22.02], [0.0, 1.55, 22.02], [0.0, 0.0, 24.01], [1.99, 4.16, 24.01], [2.0, 2.84, 25.99], [0.0, 1.56, 26.0], [0.0, 17.1, 27.97], [2.03, 4.1, 28.02], [2.01, 2.65, 29.9], [0.02, 1.32, 30.06], [3.98, 5.31, 8.48], [1.99, 9.66, 7.91], [1.99, 8.55, 10.02], [0.0, 7.24, 10.05], [0.0, 5.7, 12.08], [1.99, 9.84, 12.05], [1.99, 8.56, 14.05], [0.0, 7.26, 14.05], [0.0, 5.71, 16.04], [1.99, 9.87, 16.04], [1.99, 8.56, 18.04], [0.0, 7.26, 18.04], [0.0, 5.71, 20.03], [1.99, 9.87, 20.03], [1.99, 8.56, 22.02], [0.0, 7.26, 22.02], [0.0, 5.71, 24.01], [1.99, 9.87, 24.01], [1.98, 8.55, 25.98], [3.98, 7.23, 26.06], [0.04, 5.64, 28.07], [1.96, 9.95, 27.89], [2.01, 8.7, 29.85], [0.04, 7.33, 29.98], [3.98, 11.01, 8.48], [1.99, 15.37, 7.91], [1.99, 14.26, 10.02], [0.0, 12.95, 10.05], [0.0, 11.41, 12.08], [1.99, 15.55, 12.05], [1.99, 14.27, 14.05], [0.0, 12.97, 14.05], [0.0, 11.42, 16.04], [1.99, 15.58, 16.04], [1.99, 14.27, 18.04], [0.0, 12.97, 18.04], [0.0, 11.42, 20.03], [1.99, 15.58, 20.03], [1.99, 14.27, 22.02], [0.0, 12.97, 22.02], [0.0, 11.42, 24.01], [1.99, 15.58, 24.01], [1.99, 14.26, 25.98], [3.98, 12.97, 26.0], [3.95, 11.5, 28.06], [1.99, 15.59, 27.9], [1.9, 14.25, 29.82], [3.9, 12.98, 30.12], [3.75, 1.38, 52.57], [3.74, 16.35, 52.06], [1.88, 13.75, 51.77], [1.48, 2.28, 51.71], [1.78, 0.07, 51.28], [3.82, 15.97, 49.88], [3.82, 13.69, 49.53], [0.02, 2.36, 49.25], [1.79, 16.77, 48.92], [1.86, 14.6, 48.49], [3.86, 13.21, 47.13], [1.88, 2.41, 46.64], [3.86, 16.78, 46.45], [1.87, 14.11, 46.26], [1.87, 11.84, 45.78], [1.87, 1.93, 44.37], [1.88, 16.82, 43.88], [3.86, 14.06, 43.69], [3.87, 2.82, 43.5], [3.86, 0.56, 43.02], [1.87, 16.34, 41.6], [1.88, 14.1, 41.12], [1.87, 2.78, 40.93], [3.87, 0.11, 40.74], [3.86, 14.97, 40.26], [1.87, 13.62, 38.84], [3.87, 2.82, 38.36], [1.87, 0.06, 38.17], [3.87, 14.52, 37.98], [3.86, 12.25, 37.5], [3.84, 2.33, 36.02], [3.83, 0.0, 35.48], [1.95, 14.66, 35.22], [3.88, 11.8, 35.26], [1.85, 0.95, 34.63], [3.85, 16.67, 33.21], [3.57, 14.36, 32.73], [1.87, 11.92, 32.9], [1.8, 0.38, 32.31], [1.94, 15.24, 31.52], [1.76, 9.95, 52.57], [1.75, 7.79, 52.06], [3.87, 5.18, 51.77], [3.48, 10.84, 51.71], [3.77, 8.63, 51.28], [1.82, 7.4, 49.88], [1.82, 5.13, 49.53], [2.02, 10.92, 49.25], [3.79, 8.21, 48.92], [3.85, 6.04, 48.49], [1.87, 4.64, 47.13], [3.87, 10.97, 46.64], [1.87, 8.22, 46.45], [3.87, 5.54, 46.26], [3.86, 3.28, 45.78], [3.86, 10.49, 44.37], [3.87, 8.25, 43.88], [1.87, 5.5, 43.69], [1.87, 11.39, 43.5], [1.87, 9.12, 43.02], [3.86, 7.77, 41.6], [3.87, 5.53, 41.12], [3.86, 11.35, 40.93], [1.87, 8.67, 40.74], [1.87, 6.4, 40.26], [3.86, 5.05, 38.84], [1.88, 11.38, 38.36], [3.86, 8.63, 38.17], [1.87, 5.95, 37.98], [1.87, 3.69, 37.5], [1.89, 10.97, 36.12], [1.89, 8.79, 35.5], [3.93, 5.88, 34.98], [1.85, 3.12, 35.22], [3.88, 9.67, 34.88], [1.97, 8.44, 33.28], [1.86, 6.2, 32.87], [2.4, 3.43, 32.2], [3.23, 9.77, 32.11], [3.95, 6.71, 31.47]], "relaxed_positions_A": [[3.98, 16.72, 8.48], [1.99, 3.95, 7.91], [1.99, 2.84, 10.02], [0.0, 1.53, 10.05], [0.0, 17.12, 12.08], [1.99, 4.13, 12.05], [1.99, 2.85, 14.05], [0.0, 1.55, 14.05], [0.0, 0.0, 16.04], [1.99, 4.16, 16.04], [1.99, 2.85, 18.04], [0.0, 1.55, 18.04], [0.0, 0.0, 20.03], [1.99, 4.16, 20.03], [1.99, 2.85, 22.02], [0.0, 1.55, 22.02], [0.0, 0.0, 24.01], [1.99, 4.16, 24.01], [2.0, 2.85, 25.99], [0.0, 1.57, 25.98], [0.0, 17.16, 27.97], [2.02, 4.07, 28.04], [2.01, 2.65, 29.94], [0.02, 1.31, 30.1], [3.98, 5.31, 8.48], [1.99, 9.66, 7.91], [1.99, 8.55, 10.02], [0.0, 7.24, 10.05], [0.0, 5.7, 12.08], [1.99, 9.84, 12.05], [1.99, 8.56, 14.05], [0.0, 7.26, 14.05], [0.0, 5.71, 16.04], [1.99, 9.87, 16.04], [1.99, 8.56, 18.04], [0.0, 7.26, 18.04], [0.0, 5.71, 20.03], [1.99, 9.87, 20.03], [1.99, 8.56, 22.02], [0.0, 7.26, 22.02], [0.0, 5.71, 24.01], [1.99, 9.87, 24.01], [1.98, 8.55, 25.99], [3.98, 7.22, 26.09], [0.03, 5.61, 28.1], [1.96, 9.93, 27.93], [1.97, 8.67, 29.88], [-0.01, 7.3, 29.99], [3.98, 11.01, 8.48], [1.99, 15.37, 7.91], [1.99, 14.26, 10.02], [0.0, 12.95, 10.05], [0.0, 11.41, 12.08], [1.99, 15.55, 12.05], [1.99, 14.27, 14.05], [0.0, 12.97, 14.05], [0.0, 11.42, 16.04], [1.99, 15.58, 16.04], [1.99, 14.27, 18.04], [0.0, 12.97, 18.04], [0.0, 11.42, 20.03], [1.99, 15.58, 20.03], [1.99, 14.27, 22.02], [0.0, 12.97, 22.02], [0.0, 11.42, 24.01], [1.99, 15.58, 24.01], [1.99, 14.26, 25.97], [3.98, 12.96, 26.02], [3.95, 11.47, 28.08], [1.99, 15.66, 27.85], [1.92, 14.34, 29.77], [3.92, 13.1, 30.06], [3.76, 1.36, 52.62], [3.75, 16.33, 52.11], [1.89, 13.73, 51.83], [1.49, 2.25, 51.77], [1.79, 0.04, 51.33], [3.83, 15.94, 49.93], [3.83, 13.67, 49.58], [0.03, 2.33, 49.31], [1.8, 16.75, 48.98], [1.87, 14.58, 48.55], [3.87, 13.19, 47.18], [1.89, 2.38, 46.69], [3.87, 16.76, 46.51], [1.88, 14.08, 46.32], [1.88, 11.82, 45.83], [1.88, 1.9, 44.42], [1.89, 16.79, 43.93], [3.87, 14.04, 43.75], [3.88, 2.8, 43.56], [3.88, 0.54, 43.07], [1.88, 16.31, 41.66], [1.89, 14.08, 41.17], [1.88, 2.76, 40.98], [3.88, 0.08, 40.79], [3.88, 14.95, 40.31], [1.88, 13.59, 38.9], [3.88, 2.79, 38.41], [1.88, 0.04, 38.22], [3.88, 14.49, 38.03], [3.88, 12.23, 37.55], [3.86, 2.31, 36.08], [3.85, -0.08, 35.46], [1.95, 14.63, 35.32], [3.86, 11.82, 35.32], [1.88, 0.92, 34.66], [3.89, 16.65, 33.23], [3.62, 14.21, 32.63], [1.89, 11.92, 32.91], [1.87, 0.31, 32.34], [1.98, 15.24, 31.52], [1.77, 9.92, 52.62], [1.76, 7.77, 52.11], [3.88, 5.16, 51.83], [3.49, 10.82, 51.77], [3.78, 8.61, 51.33], [1.84, 7.38, 49.93], [1.83, 5.11, 49.58], [2.03, 10.9, 49.31], [3.8, 8.19, 48.98], [3.86, 6.01, 48.55], [1.88, 4.62, 47.18], [3.88, 10.95, 46.69], [1.88, 8.2, 46.51], [3.88, 5.52, 46.32], [3.88, 3.25, 45.83], [3.87, 10.47, 44.42], [3.88, 8.23, 43.93], [1.88, 5.48, 43.75], [1.88, 11.37, 43.56], [1.88, 9.1, 43.07], [3.87, 7.75, 41.66], [3.88, 5.51, 41.17], [3.87, 11.32, 40.98], [1.88, 8.65, 40.79], [1.88, 6.38, 40.31], [3.87, 5.03, 38.9], [1.89, 11.36, 38.41], [3.87, 8.61, 38.22], [1.88, 5.93, 38.03], [1.88, 3.66, 37.55], [1.89, 10.99, 36.17], [1.89, 8.81, 35.52], [3.86, 5.87, 35.02], [1.88, 3.07, 35.26], [3.88, 9.69, 34.93], [1.95, 8.45, 33.34], [1.83, 6.2, 32.88], [2.47, 3.45, 32.23], [3.24, 9.71, 32.13], [3.88, 6.74, 31.52]], "largest_force_eV_per_A": 0.065}, "notes_on_the_results": {"warnings": ["The joined cell has rearranged, moving an atom of Se in Bi₂O₂Se by 1.5 Å, and another search could end elsewhere.", "The crystals have begun to react or mix, and the values include that. These atoms have lost at least half of their shortest bonds to their own crystal, and are bonded to the other: 1 Se of Bi₂O₂Se (from Bi to Ga) and 1 Bi of Bi₂O₂Se (from O to Ga).", "The comparison with measurements had no search of the whole zone, and took every spin–orbit shift from r²SCAN, so it doesn't test how the edges of Bi₂O₂Se are found here."]}, "run_times": ["structure search with the learned potential PET-MAD and D3 (152 atoms): 383 s on 16 vCPUs (AMD EPYC).", "r²SCAN+rVV10 potentials and edges of a bulk crystal in our DFT code, 2 runs (4 to 5 atoms): 5 s each on 16 vCPUs (AMD EPYC).", "HSE06 band edges of a bulk crystal in our DFT code, 2 runs (4 to 5 atoms): 6 to 8 s each on 16 vCPUs (AMD EPYC).", "r²SCAN+rVV10 relaxation of a slab in our DFT code, 5 runs (72 to 152 atoms): 107 to 1,041 s each on 16 vCPUs (AMD EPYC, Intel Xeon).", "r²SCAN+rVV10 single point of a slab in our DFT code, 5 runs (72 to 152 atoms): 39 to 432 s each on 16 vCPUs (AMD EPYC, Intel Xeon).", "HSE06 band edges of InGaP₂, at listed points and over the zone, in our DFT code (4 atoms): 10 s on 16 vCPUs (Intel Xeon).", "HSE06 band edges of Bi₂O₂Se, at listed points and over the zone, in our DFT code (5 atoms): 14 s on 16 vCPUs (AMD EPYC).", "HSE06 band edges of Bi₂O₂Se over the zone, without and with spin–orbit coupling, each started from r²SCAN, in our DFT code (5 atoms): 34 s on 16 vCPUs (Intel Xeon)."]}